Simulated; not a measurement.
{"material": "Cmce P(010) on Pna2₁ MgGeN₂(010)", "family": "junctions of semiconductors and insulators", "design": {"substrate": "MgGeN2", "film": "P", "fit": 1}, "method": "One abrupt interface between two stoichiometric slabs in vacuum, at 0 K, with the film strained to the substrate. Indices are on the axes of each space group's standard setting. Each crystal was relaxed beforehand in r²SCAN+rVV10 in VASP. The learned potential PET-MAD ranked its faces and endings, and with D3 chose the arrangement, and but for magnetic metals and some other magnets set the film's thinning and inner displacements and each slab's far face, which DFT holds as they are. r²SCAN+rVV10 in our DFT code (PAW, 480 eV, dipole correction) relaxed up to 6 Å on each side of the interface, and the same atoms of each slab alone, for up to three pairs of endings. The values are those of the pair with the highest work of separation less the cost of its two cuts, which is the potential's less what the bare slabs gain in DFT. Band edges are those of the unstrained bulk crystals in HSE06, plus any spin–orbit shift from r²SCAN in VASP, lined up by the atoms' potentials in each slab's middle, and followed to the interface along any field there.", "check_against_measurements": {"summary": "The valence offsets were compared with published measurements on 103 pairs, whatever face was measured, and the conduction offsets on 40, many of them derived from measured gaps. They were 0.91 and 0.93 eV off (root mean square). Half of the valence offsets were within 0.38 eV, but 19 missed by over 1 eV, and the worst by 3.9 eV. Sorted afterwards, those with a face that is said to be made neutral by a partly filled plane, or with a warning of a field, did no better than predicting no change, and those with a gap of over 6 eV were about 1.2 eV off. The work and the dipole are unchecked. About a fifth of the library was added after this comparison: most of its magnets, ordered alloys and semimetals, every crystal of over 24 atoms, and those with Pr, Nd or a noble gas.", "properties": {"valence offset": {"bar": "missed, with a mean error in a change of 0.92 eV, against a bar of 0.35 and 1.76 for predicting no change", "least_change_taken_as_resolved": "0.95 eV"}, "conduction offset": {"bar": "missed, with a mean error in a change of 0.70 eV, against a bar of 0.35 and 1.42 for predicting no change", "least_change_taken_as_resolved": "0.95 eV"}}}, "known_limit": "Our DFT code often warns that a k-mesh, which is shifted off Γ, lacks the crystal's symmetry. For 107 bulk crystals with that warning, the HSE06 gaps were within 0.1 eV of VASP's. Its effect on the slabs is untested.", "warnings": ["Nothing tests how far the two crystals would react in time, or whether this interface could be grown. Other faces, endings or oxygen contents can give very different values."], "caution": "Some of these results are doubtful; see the notes after them.", "substrate": {"formula": "MgGeN2", "space_group": "Pna2_1", "lattice_lengths_A": [5.491, 6.593, 5.162], "face": "(010)", "cells_in_the_ending": 1, "outer_planes_before_relaxing": "MgGeN₂, MgGeN₂ at 1.8 Å", "on_the_relaxed_bare_face": "each element's outermost atom lies at a depth of 0.0 Å for N, 0.2 Å for Mg and 0.4 Å for Ge", "hse06_gap_eV": 4.17, "r2scan_rvv10_gap_without_spin_orbit_coupling_eV": 3.33, "spin_orbit_coupling_included": true, "bare_ionisation_energy_eV": 6.53, "bare_electron_affinity_eV": 2.37}, "film": {"formula": "P", "space_group": "Cmce", "lattice_lengths_A": [3.287, 10.659, 4.484], "face": "(010)", "cells_in_the_ending": 1, "outer_planes_before_relaxing": "P₂, P₂ at 2.1 Å", "note": "The lattice lengths are the unstrained crystal's, and the bare levels the strained film's.", "hse06_gap_eV": 0.39, "r2scan_rvv10_gap_without_spin_orbit_coupling_eV": 0.01, "spin_orbit_coupling_included": false, "bare_ionisation_energy_eV": 4.56, "bare_electron_affinity_eV": 4.17}, "fit": "6 cells of P(010) on 3 of MgGeN₂(010), with [10-1] along [100], in 85.0 Å² and 264 atoms; the film is strained by −0.1% and −3.8% in the plane and +1.0% along its normal", "values": {"valence_offset_eV": 2.68, "conduction_offset_eV": -1.09, "work_of_separation_J_per_m2": 0.62, "shortest_distance_across_A": 1.7, "interface_dipole_eV": 0.71, "alignment": "straddling (type I), with the lower conduction edge in P and the higher valence edge in P"}, "standard_errors": {}, "definitions": {"valence_offset_eV": "The film's valence edge less the substrate's.", "conduction_offset_eV": "The film's conduction edge less the substrate's.", "work_of_separation_J_per_m2": "The energy to part the interface into two relaxed slabs, with the film still strained.", "shortest_distance_across_A": "The shortest distance between an atom of the substrate and one of the film.", "interface_dipole_eV": "How far joining raises the film's levels against the substrate's, from where a common vacuum level puts them."}, "search": ["the learned potential PET-MAD, with D3's dispersion, relaxed 32 placings of 2 pairs of endings, and has a work of separation of 0.63 J/m² for this one", "MgGeN₂ ends, before relaxing and in one cell of its face, in MgGeN₂, MgGeN₂ at 1.8 Å", "P ends, before relaxing and in one cell of its face, in P₂, P₂ at 2.1 Å"], "other_endings": ["in the same DFT with MgGeN₂ ending in another arrangement of the same planes, which ranks 0.22 J/m² behind: valence offset +2.27 eV, conduction offset −1.50 eV, dipole +0.33 eV and work of separation 0.51 J/m², with a bare ionisation energy of 6.50 eV for MgGeN₂ and P–N nearest across (its joined cell's furthest atom, of P, moved 0.65 Å; less sure, for next to no gap in the joined cell)"], "bonding": "shortest distance across 1.70 Å (P–N, the film's atom first); contacts within 1.17 times their covalent radii and 0.7 Å of both atoms' shortest: P–N 2.4 per nm² at 1.70–1.74 Å, P–Ge 2.4 per nm² at 2.46–2.52 Å, P–Mg 3.5 per nm² at 2.64–2.86 Å", "structure": {"cell_A": [[0.0, 5.491, 0.0], [-15.485, 0.0, 0.0], [0.0, 0.0, 57.6]], "symbols": "N Ge Mg N N Mg Ge N N Ge Mg N N Mg Ge N N Ge Mg N N Mg Ge N N Ge Mg N N Mg Ge N N Ge Mg N N Mg Ge N N Ge Mg N N Mg Ge N N Ge Mg N N Mg Ge N N Ge Mg N N Mg Ge N N Ge Mg N N Mg Ge N N Ge Mg N N Mg Ge N N Ge Mg N N Mg Ge N N Ge Mg N N Mg Ge N N Ge Mg N N Mg Ge N N Ge Mg N N Mg Ge N N Ge Mg N N Mg Ge N N Ge Mg N N Mg Ge N N Ge Mg N N Mg Ge N N Ge Mg N N Mg Ge N P P P P P P P P P P P P P P P P P P P P P P P P P P P P P P P P P P P P P P P P P P P P P P P P P P P P P P P P P P P P P P P P P P P P P P P P P P P P P P P P P P P P P P P P P P P P P P P P P P P P P P P P P P P P P P P P P P P P P P P P", "substrate_atoms": 144, "positions_from_the_learned_potential_A": [[-7.24, 2.25, 6.57], [-7.86, 0.68, 7.01], [-5.24, 2.25, 6.73], [-9.62, 0.36, 6.85], [-7.04, 5.14, 8.25], [-7.75, 3.25, 8.3], [-5.18, 5.09, 8.36], [-9.85, 3.3, 8.46], [-9.84, 0.56, 9.88], [-5.21, 2.35, 9.99], [-7.74, 0.47, 10.05], [-7.06, 2.43, 10.11], [-9.64, 3.08, 11.53], [-5.16, 5.02, 11.63], [-7.78, 3.15, 11.65], [-7.25, 4.94, 11.77], [-7.25, 2.2, 13.17], [-7.78, 0.4, 13.29], [-5.16, 2.28, 13.31], [-9.64, 0.33, 13.41], [-7.06, 5.16, 14.83], [-7.74, 3.21, 14.93], [-5.2, 5.09, 14.95], [-9.84, 3.3, 15.06], [-9.84, 0.55, 16.47], [-5.2, 2.34, 16.59], [-7.74, 0.47, 16.6], [-7.06, 2.42, 16.71], [-9.64, 3.08, 18.12], [-5.16, 5.02, 18.23], [-7.78, 3.15, 18.25], [-7.25, 4.94, 18.36], [-7.25, 2.2, 19.77], [-7.78, 0.4, 19.88], [-5.16, 2.28, 19.9], [-9.64, 0.34, 20.04], [-7.08, 5.15, 21.44], [-7.77, 3.2, 21.52], [-5.23, 5.08, 21.52], [-9.88, 3.31, 21.65], [-9.83, 0.58, 23.15], [-5.21, 2.33, 23.15], [-7.69, 0.42, 23.28], [-7.06, 2.39, 23.34], [-9.57, 3.27, 24.6], [-4.72, 5.11, 24.86], [-7.78, 3.15, 24.83], [-7.07, 4.89, 25.12], [-2.08, 2.25, 6.57], [-2.7, 0.68, 7.01], [-0.08, 2.25, 6.73], [-4.45, 0.36, 6.85], [-1.88, 5.14, 8.25], [-2.59, 3.25, 8.3], [-0.02, 5.09, 8.36], [-4.69, 3.3, 8.46], [-4.67, 0.56, 9.88], [-0.05, 2.35, 9.99], [-2.58, 0.47, 10.05], [-1.9, 2.43, 10.11], [-4.48, 3.08, 11.53], [-0.0, 5.02, 11.63], [-2.62, 3.15, 11.65], [-2.09, 4.94, 11.77], [-2.09, 2.2, 13.17], [-2.62, 0.4, 13.29], [-0.0, 2.28, 13.31], [-4.48, 0.33, 13.41], [-1.9, 5.16, 14.83], [-2.58, 3.21, 14.93], [-0.04, 5.09, 14.95], [-4.67, 3.3, 15.06], [-4.67, 0.55, 16.47], [-0.04, 2.34, 16.59], [-2.58, 0.47, 16.6], [-1.9, 2.42, 16.71], [-4.48, 3.08, 18.12], [-0.0, 5.02, 18.23], [-2.62, 3.15, 18.25], [-2.09, 4.94, 18.36], [-2.09, 2.2, 19.77], [-2.62, 0.4, 19.88], [-0.0, 2.28, 19.9], [-4.48, 0.33, 20.01], [-1.87, 5.15, 21.38], [-2.59, 3.23, 21.45], [-0.02, 5.08, 21.54], [-4.69, 3.3, 21.64], [-4.71, 0.56, 23.02], [-15.48, 2.34, 23.13], [-2.61, 0.52, 23.05], [-1.85, 2.37, 23.21], [-4.46, 3.04, 24.65], [-0.28, 5.01, 24.81], [-2.71, 3.34, 24.45], [-2.32, 5.02, 24.75], [-12.4, 2.25, 6.57], [-13.03, 0.68, 7.01], [-10.4, 2.25, 6.73], [-14.78, 0.36, 6.85], [-12.2, 5.14, 8.25], [-12.92, 3.25, 8.3], [-10.34, 5.09, 8.36], [-15.01, 3.3, 8.46], [-15.0, 0.56, 9.88], [-10.37, 2.35, 9.99], [-12.9, 0.47, 10.05], [-12.23, 2.43, 10.11], [-14.8, 3.08, 11.53], [-10.32, 5.02, 11.63], [-12.94, 3.15, 11.65], [-12.42, 4.94, 11.77], [-12.42, 2.2, 13.17], [-12.94, 0.4, 13.29], [-10.32, 2.28, 13.31], [-14.8, 0.33, 13.41], [-12.22, 5.16, 14.83], [-12.9, 3.21, 14.93], [-10.36, 5.09, 14.95], [-15.0, 3.3, 15.06], [-15.0, 0.55, 16.47], [-10.36, 2.34, 16.59], [-12.9, 0.47, 16.6], [-12.22, 2.42, 16.71], [-14.8, 3.08, 18.12], [-10.32, 5.02, 18.23], [-12.94, 3.15, 18.25], [-12.42, 4.94, 18.36], [-12.42, 2.2, 19.77], [-12.94, 0.4, 19.88], [-10.32, 2.28, 19.9], [-14.79, 0.34, 20.01], [-12.22, 5.21, 21.46], [-12.86, 3.23, 21.52], [-10.36, 5.12, 21.59], [-14.96, 3.3, 21.62], [-15.01, 0.55, 23.09], [-10.33, 2.39, 23.21], [-12.94, 0.51, 23.25], [-12.2, 2.45, 23.4], [-14.83, 3.18, 24.62], [-10.33, 5.13, 24.99], [-13.05, 3.24, 24.81], [-12.51, 5.05, 25.09], [-10.29, 0.86, 51.03], [-9.85, 4.23, 51.02], [-9.86, 1.48, 48.92], [-7.71, 1.77, 48.91], [-9.01, 5.41, 45.68], [-11.16, 5.11, 45.67], [-8.58, 0.53, 43.55], [-9.01, 2.66, 43.54], [-10.3, 0.83, 40.3], [-9.87, 4.19, 40.29], [-9.87, 1.45, 38.17], [-7.72, 1.74, 38.16], [-9.01, 5.41, 34.92], [-11.16, 5.11, 34.91], [-8.58, 0.53, 32.79], [-9.01, 2.66, 32.78], [-10.24, 0.87, 29.37], [-9.89, 4.22, 29.53], [-9.82, 1.47, 27.16], [-7.65, 1.92, 27.03], [-12.87, 2.69, 51.03], [-12.43, 0.57, 51.02], [-12.44, 3.31, 48.92], [-10.29, 3.6, 48.91], [-11.59, 1.75, 45.68], [-13.74, 1.45, 45.67], [-11.16, 2.36, 43.55], [-11.59, 4.49, 43.54], [-12.88, 2.66, 40.3], [-12.45, 0.53, 40.29], [-12.45, 3.28, 38.17], [-10.3, 3.58, 38.16], [-11.59, 1.75, 34.92], [-13.74, 1.45, 34.91], [-11.16, 2.36, 32.79], [-11.59, 4.49, 32.78], [-12.8, 2.7, 29.47], [-12.36, 0.62, 29.51], [-12.46, 3.31, 27.28], [-10.28, 3.63, 27.37], [-2.55, 0.86, 51.03], [-2.11, 4.23, 51.02], [-2.11, 1.48, 48.92], [-15.45, 1.77, 48.91], [-1.27, 5.41, 45.68], [-3.42, 5.11, 45.67], [-0.84, 0.53, 43.55], [-1.27, 2.66, 43.54], [-2.56, 0.83, 40.3], [-2.13, 4.19, 40.29], [-2.13, 1.45, 38.17], [-15.47, 1.74, 38.16], [-1.27, 5.41, 34.92], [-3.42, 5.11, 34.91], [-0.84, 0.53, 32.79], [-1.27, 2.66, 32.78], [-2.6, 0.8, 29.63], [-2.05, 4.19, 29.58], [-2.1, 1.42, 27.56], [-15.44, 1.89, 27.55], [-15.45, 4.52, 51.03], [-15.02, 2.4, 51.02], [-15.02, 5.14, 48.92], [-12.87, 5.43, 48.91], [-14.17, 3.58, 45.68], [-0.84, 3.28, 45.67], [-13.74, 4.19, 43.55], [-14.18, 0.83, 43.54], [-15.46, 4.49, 40.3], [-15.03, 2.36, 40.29], [-15.03, 5.11, 38.17], [-12.88, 5.41, 38.16], [-14.17, 3.58, 34.92], [-0.84, 3.28, 34.91], [-13.74, 4.19, 32.79], [-14.18, 0.83, 32.78], [-15.38, 4.59, 29.42], [-14.94, 2.47, 29.63], [-14.97, 5.29, 27.27], [-12.78, 5.45, 26.76], [-5.13, 2.69, 51.03], [-4.69, 0.57, 51.02], [-4.7, 3.31, 48.92], [-2.55, 3.6, 48.91], [-3.85, 1.75, 45.68], [-6.0, 1.45, 45.67], [-3.42, 2.36, 43.55], [-3.85, 4.49, 43.54], [-5.14, 2.66, 40.3], [-4.71, 0.53, 40.29], [-4.71, 3.28, 38.17], [-2.56, 3.58, 38.16], [-3.85, 1.75, 34.92], [-6.0, 1.45, 34.91], [-3.42, 2.36, 32.79], [-3.85, 4.49, 32.78], [-5.26, 2.63, 29.72], [-4.78, 0.5, 29.53], [-4.8, 3.2, 27.63], [-2.63, 3.5, 27.53], [-7.71, 4.52, 51.03], [-7.27, 2.4, 51.02], [-7.28, 5.14, 48.92], [-5.13, 5.43, 48.91], [-6.43, 3.58, 45.68], [-8.58, 3.28, 45.67], [-6.0, 4.19, 43.55], [-6.43, 0.83, 43.54], [-7.72, 4.49, 40.3], [-7.29, 2.36, 40.29], [-7.29, 5.11, 38.17], [-5.14, 5.41, 38.16], [-6.43, 3.58, 34.92], [-8.58, 3.28, 34.91], [-6.0, 4.19, 32.79], [-6.43, 0.83, 32.78], [-7.76, 4.42, 29.63], [-7.39, 2.37, 29.46], [-7.22, 5.25, 26.77], [-5.09, 5.37, 27.4]], "relaxed_positions_A": [[-7.24, 2.25, 6.57], [-7.86, 0.68, 7.01], [-5.24, 2.25, 6.73], [-9.62, 0.36, 6.85], [-7.04, 5.14, 8.25], [-7.75, 3.25, 8.3], [-5.18, 5.09, 8.36], [-9.85, 3.3, 8.46], [-9.84, 0.56, 9.88], [-5.21, 2.35, 9.99], [-7.74, 0.47, 10.05], [-7.06, 2.43, 10.11], [-9.64, 3.08, 11.53], [-5.16, 5.02, 11.63], [-7.78, 3.15, 11.65], [-7.25, 4.94, 11.77], [-7.25, 2.2, 13.17], [-7.78, 0.4, 13.29], [-5.16, 2.28, 13.31], [-9.64, 0.33, 13.41], [-7.06, 5.16, 14.83], [-7.74, 3.21, 14.93], [-5.2, 5.09, 14.95], [-9.84, 3.3, 15.06], [-9.84, 0.55, 16.47], [-5.2, 2.34, 16.59], [-7.74, 0.47, 16.6], [-7.06, 2.42, 16.71], [-9.64, 3.08, 18.12], [-5.16, 5.02, 18.23], [-7.78, 3.15, 18.25], [-7.25, 4.94, 18.36], [-7.25, 2.2, 19.77], [-7.78, 0.4, 19.88], [-5.16, 2.28, 19.9], [-9.64, 0.34, 20.03], [-7.08, 5.15, 21.44], [-7.78, 3.2, 21.53], [-5.22, 5.07, 21.53], [-9.88, 3.32, 21.63], [-9.83, 0.6, 23.15], [-5.21, 2.31, 23.16], [-7.7, 0.41, 23.29], [-7.05, 2.38, 23.31], [-9.55, 3.33, 24.57], [-4.75, 5.08, 24.87], [-7.77, 3.12, 24.83], [-7.03, 4.87, 25.11], [-2.08, 2.25, 6.57], [-2.7, 0.68, 7.01], [-0.08, 2.25, 6.73], [-4.45, 0.36, 6.85], [-1.88, 5.14, 8.25], [-2.59, 3.25, 8.3], [-0.02, 5.09, 8.36], [-4.69, 3.3, 8.46], [-4.67, 0.56, 9.88], [-0.05, 2.35, 9.99], [-2.58, 0.47, 10.05], [-1.9, 2.43, 10.11], [-4.48, 3.08, 11.53], [-0.0, 5.02, 11.63], [-2.62, 3.15, 11.65], [-2.09, 4.94, 11.77], [-2.09, 2.2, 13.17], [-2.62, 0.4, 13.29], [-0.0, 2.28, 13.31], [-4.48, 0.33, 13.41], [-1.9, 5.16, 14.83], [-2.58, 3.21, 14.93], [-0.04, 5.09, 14.95], [-4.67, 3.3, 15.06], [-4.67, 0.55, 16.47], [-0.04, 2.34, 16.59], [-2.58, 0.47, 16.6], [-1.9, 2.42, 16.71], [-4.48, 3.08, 18.12], [-0.0, 5.02, 18.23], [-2.62, 3.15, 18.25], [-2.09, 4.94, 18.36], [-2.09, 2.2, 19.77], [-2.62, 0.4, 19.88], [-0.0, 2.28, 19.9], [-4.48, 0.32, 20.01], [-1.87, 5.14, 21.38], [-2.58, 3.22, 21.47], [-0.02, 5.08, 21.55], [-4.68, 3.28, 21.64], [-4.69, 0.54, 23.02], [-15.47, 2.34, 23.15], [-2.6, 0.5, 23.09], [-1.84, 2.36, 23.21], [-4.45, 3.01, 24.66], [-0.26, 5.0, 24.84], [-2.7, 3.32, 24.47], [-2.29, 4.98, 24.79], [-12.4, 2.25, 6.57], [-13.03, 0.68, 7.01], [-10.4, 2.25, 6.73], [-14.78, 0.36, 6.85], [-12.2, 5.14, 8.25], [-12.92, 3.25, 8.3], [-10.34, 5.09, 8.36], [-15.01, 3.3, 8.46], [-15.0, 0.56, 9.88], [-10.37, 2.35, 9.99], [-12.9, 0.47, 10.05], [-12.23, 2.43, 10.11], [-14.8, 3.08, 11.53], [-10.32, 5.02, 11.63], [-12.94, 3.15, 11.65], [-12.42, 4.94, 11.77], [-12.42, 2.2, 13.17], [-12.94, 0.4, 13.29], [-10.32, 2.28, 13.31], [-14.8, 0.33, 13.41], [-12.22, 5.16, 14.83], [-12.9, 3.21, 14.93], [-10.36, 5.09, 14.95], [-15.0, 3.3, 15.06], [-15.0, 0.55, 16.47], [-10.36, 2.34, 16.59], [-12.9, 0.47, 16.6], [-12.22, 2.42, 16.71], [-14.8, 3.08, 18.12], [-10.32, 5.02, 18.23], [-12.94, 3.15, 18.25], [-12.42, 4.94, 18.36], [-12.42, 2.2, 19.77], [-12.94, 0.4, 19.88], [-10.32, 2.28, 19.9], [-14.8, 0.33, 20.01], [-12.22, 5.22, 21.47], [-12.86, 3.24, 21.53], [-10.36, 5.12, 21.59], [-14.96, 3.3, 21.62], [-15.0, 0.54, 23.09], [-10.32, 2.41, 23.21], [-12.92, 0.54, 23.27], [-12.19, 2.48, 23.39], [-14.81, 3.18, 24.63], [-10.34, 5.15, 24.99], [-13.03, 3.28, 24.81], [-12.5, 5.1, 25.13], [-10.33, 0.84, 51.09], [-9.89, 4.21, 51.08], [-9.89, 1.46, 48.98], [-7.74, 1.76, 48.97], [-9.05, 5.39, 45.74], [-11.2, 5.09, 45.73], [-8.62, 0.51, 43.61], [-9.05, 2.64, 43.6], [-10.34, 0.82, 40.36], [-9.91, 4.18, 40.34], [-9.91, 1.43, 38.23], [-7.76, 1.73, 38.22], [-9.05, 5.39, 34.97], [-11.2, 5.09, 34.96], [-8.62, 0.51, 32.84], [-9.05, 2.64, 32.83], [-10.24, 0.86, 29.41], [-9.96, 4.19, 29.56], [-9.77, 1.5, 27.17], [-7.61, 1.95, 26.99], [-12.91, 2.67, 51.09], [-12.47, 0.55, 51.08], [-12.47, 3.29, 48.98], [-10.33, 3.59, 48.97], [-11.63, 1.73, 45.74], [-13.78, 1.43, 45.73], [-11.2, 2.34, 43.61], [-11.63, 4.47, 43.6], [-12.92, 2.65, 40.36], [-12.49, 0.52, 40.34], [-12.49, 3.26, 38.23], [-10.34, 3.56, 38.22], [-11.63, 1.73, 34.97], [-13.78, 1.43, 34.96], [-11.2, 2.34, 32.84], [-11.63, 4.47, 32.83], [-12.83, 2.66, 29.51], [-12.37, 0.59, 29.58], [-12.53, 3.24, 27.28], [-10.36, 3.59, 27.39], [-2.58, 0.84, 51.09], [-2.15, 4.21, 51.08], [-2.15, 1.46, 48.98], [-15.49, 1.76, 48.97], [-1.31, 5.39, 45.74], [-3.45, 5.09, 45.73], [-0.88, 0.51, 43.61], [-1.31, 2.64, 43.6], [-2.6, 0.82, 40.36], [-2.16, 4.18, 40.34], [-2.17, 1.43, 38.23], [-15.5, 1.73, 38.22], [-1.31, 5.39, 34.97], [-3.45, 5.09, 34.96], [-0.88, 0.51, 32.84], [-1.31, 2.64, 32.83], [-2.62, 0.85, 29.66], [-2.05, 4.25, 29.72], [-2.13, 1.49, 27.57], [-15.47, 1.92, 27.59], [-15.49, 4.5, 51.09], [-15.05, 2.38, 51.08], [-15.05, 5.12, 48.98], [-12.91, 5.42, 48.97], [-14.21, 3.56, 45.74], [-0.87, 3.26, 45.73], [-13.78, 4.17, 43.61], [-14.21, 0.81, 43.6], [-15.5, 4.48, 40.36], [-15.07, 2.35, 40.34], [-15.07, 5.09, 38.23], [-12.92, 5.39, 38.22], [-14.21, 3.56, 34.97], [-0.87, 3.26, 34.96], [-13.78, 4.17, 32.84], [-14.21, 0.81, 32.83], [-15.37, 4.63, 29.51], [-14.98, 2.49, 29.68], [-14.98, 5.31, 27.35], [-12.78, 5.43, 26.81], [-5.16, 2.67, 51.09], [-4.73, 0.55, 51.08], [-4.73, 3.29, 48.98], [-2.58, 3.59, 48.97], [-3.89, 1.73, 45.74], [-6.04, 1.43, 45.73], [-3.46, 2.34, 43.61], [-3.89, 4.47, 43.6], [-5.18, 2.65, 40.36], [-4.75, 0.52, 40.34], [-4.75, 3.26, 38.23], [-2.6, 3.56, 38.22], [-3.89, 1.73, 34.97], [-6.04, 1.43, 34.96], [-3.46, 2.34, 32.84], [-3.89, 4.47, 32.83], [-5.24, 2.68, 29.8], [-4.81, 0.54, 29.59], [-4.79, 3.24, 27.7], [-2.63, 3.58, 27.68], [-7.74, 4.5, 51.09], [-7.31, 2.38, 51.08], [-7.31, 5.12, 48.98], [-5.16, 5.42, 48.97], [-6.47, 3.56, 45.74], [-8.62, 3.26, 45.73], [-6.04, 4.17, 43.61], [-6.47, 0.81, 43.6], [-7.76, 4.48, 40.36], [-7.33, 2.35, 40.34], [-7.33, 5.09, 38.23], [-5.18, 5.39, 38.22], [-6.47, 3.56, 34.97], [-8.62, 3.26, 34.96], [-6.04, 4.17, 32.84], [-6.47, 0.81, 32.83], [-7.8, 4.43, 29.71], [-7.4, 2.41, 29.67], [-7.28, 5.26, 26.75], [-5.16, 5.38, 27.46]], "largest_force_eV_per_A": 0.03}, "notes_on_the_results": {"warnings": ["r²SCAN all but closes P's gap, so its edges are less sure."]}, "run_times": ["structure search with the learned potential PET-MAD and D3 (264 atoms): 783 s on 16 vCPUs (AMD EPYC).", "r²SCAN+rVV10 potentials and edges of a bulk crystal in our DFT code, 2 runs (4 to 16 atoms): 6 to 9 s each on 16 vCPUs (AMD EPYC).", "HSE06 band edges of a bulk crystal in our DFT code, 2 runs (4 to 16 atoms): 7 to 14 s each on 16 vCPUs (AMD EPYC).", "r²SCAN+rVV10 relaxation of a slab in our DFT code, 5 runs (120 to 264 atoms): 143 to 1,953 s each on 16 vCPUs (AMD EPYC).", "r²SCAN+rVV10 single point of a slab in our DFT code, 5 runs (120 to 264 atoms): 66 to 322 s each on 16 vCPUs (AMD EPYC, Intel Xeon)."]}